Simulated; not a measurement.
{"material": "Cmcm V₂B₃(111) on P-3m1 GeSb₄Te₇(0001)", "family": "metals on semiconductors and insulators", "design": {"substrate": "GeSb4Te7", "film": "V2B3", "fit": 1}, "method": "Our DFT code. r²SCAN+rVV10 with PAW at 480 eV and a dipole correction, on two stoichiometric slabs that meet at one interface, in vacuum. A metal's slab is about 12 Å thick, and another's about 18 to 22 Å, or less in the densest crystals. The learned potential PET-MAD, with D3, thins the strained film, relaxes each slab's far face, and searches the placings of a few stored endings. It moves a magnetic metal, and some other magnets, only as a whole, and those thin as a usual metal does. For up to three pairs of endings, DFT then relaxes up to 6 Å on each side of the interface, with the rest of the film rigid, and the same atoms of each slab alone. The values are those of the pair with the highest work of separation less the cost of its two cuts, which is the potential's less what the bare slabs gain in DFT. Band edges are the unstrained bulk crystals' in HSE06, plus spin–orbit shifts from r²SCAN in VASP where an element is as heavy as Cu (in a magnet, only with Se, Br, Te or I). They are lined up by the atoms' potentials in each slab's middle, and followed to the interface along any field there. Where a metal's carriers enter r²SCAN's own bands, they are read just behind the relaxed atoms. The crystals were relaxed once beforehand in VASP's r²SCAN+rVV10, and PET-MAD ranked their faces.", "check_against_measurements": {"summary": "The barriers were compared with published measurements on 249 pairs, whatever face was measured and with a pair's two barriers related by its measured gap, and were 0.45 eV off for electrons and 0.53 for holes (root mean square), with the largest misses on wide gaps. Their differences between two substrates under one metal beat predicting none, though for electrons only narrowly without the gaps of over 5 eV, but those between two metals on one substrate didn't: they were 0.44 eV off against 0.38, though 70% of those measured at 0.2 eV or more had the right sign. The works were compared with those of 62 pairs, mostly from liquid drops on ceramics or glass and then raised by 28% (the median by which the solid metals' calculated surface energies exceed their liquids' measured surface tensions), and were 0.76 J/m² too high on average, most of all on nitrides, SiC and diamond, and their differences were worse than predicting none (1.04 against 0.54 J/m²). The dipole is unchecked. Where two metals' barriers were calculated to differ by 0.65 eV or more, the measured difference was typically a third of that, so a ranking of metals is the calculation's, and may not hold in real contacts. The 25 electron barriers that were calculated at 0.6 eV or less, with 1.5 eV or more for holes, were 0.5 eV too low on average. About a fifth of the library was added after this comparison: most of its magnets, ordered alloys and semimetals, every crystal of over 24 atoms, and those with Pr, Nd or a noble gas. Eleven electron barriers with those metals, seven of them Cr's, were then 0.77 eV off, or 0.43 without Cr on BN, which was 2.2 eV too low. Three more were stopped unfinished.", "properties": {"electron barrier": {"bar": "missed, with an error in a change of substrate of 0.63 eV, against a bar of 0.40 and 1.31 for predicting no change", "least_change_taken_as_resolved": "0.65 eV"}, "hole barrier": {"bar": "missed, with an error in a change of substrate of 0.80 eV, against a bar of 0.40 and 1.71 for predicting no change", "least_change_taken_as_resolved": "0.8 eV"}}, "failed": {"a barrier's change between two metals on one substrate": "an error of 0.44 eV, against a bar of 0.40 and 0.38 for predicting no change", "work of separation": "an error in a change of 1.04 J/m², against a bar of 0.45 and 0.54 for predicting no change"}}, "known_limit": "Against measurements of liquid metals on crystals with a gap, this method's works of separation did worse than predicting no change. They are those of ideal, clean faces, and can be many times the measured ones, above all on diamond, SiC and nitrides.", "no_result": "The band edges of bulk GeSb₄Te₇ couldn't be calculated, so no DFT was run on the interface. The electrons did not reach self-consistency.", "run_times": ["r²SCAN+rVV10 potentials and edges of a bulk crystal in our DFT code (12 atoms): 17 s on 16 vCPUs (AMD EPYC).", "HSE06 band edges of a bulk crystal in our DFT code (12 atoms): 36 s on 16 vCPUs (AMD EPYC).", "a step, with no result: 393 s on 16 vCPUs (AMD EPYC).", "structure search with the learned potential PET-MAD and D3 (160 atoms): 292 s on 16 vCPUs (Intel Xeon)."]}